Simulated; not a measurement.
{"formula": "Ra3Mo2O6N2", "space_group": "R-3m", "property": "Bader charges", "method": {"name": "r²SCAN, with Bader's analysis of the density", "program": "our DFT code", "known_error": "In our tests on over 100 crystals, our DFT code's and VASP's mean charges of an element differed by 0.01 e in the median, and by about 0.3 e at most, in perchlorates, where our DFT code's match a calculation with all the electrons."}, "notes": ["A Bader charge is not an oxidation state: in a salt it's usually smaller, and in an alloy it also counts how the atoms share the space.", "Our own script averages the atoms' charges, and gives any maximum of the density on a bond between two like atoms of a non-metal or metalloid to those atoms.", "The values leave out spin–orbit coupling.", "The remaining notes are on the crystal's structure and ground state.", "Nearly all the compounds of Ra from which the hull is built are copies of like elements' compounds, so a missing competing phase is likelier than usual.", "In a wide-gap oxide of Ti, V, Nb, Ta, Mo or W, the gap in r²SCAN is typically 0 to 15% below the measured edge of absorption, by our tests."], "values": {"mean_charges_e": {"Ra": 1.66, "Mo": 2.43, "O": -1.22, "N": -1.26}, "mean_basin_volumes_Å3": {"Ra": 27.0, "Mo": 11.5, "O": 15.5, "N": 19.6}}, "structure": {"cell": {"a": 6.094, "c": 22.019}, "sites": [["Ra", "3a", 0, 0, 0], ["Ra", "6c", 0, 0, 0.2032], ["Mo", "6c", 0, 0, 0.4076], ["O", "18h", 0.1638, 0.8362, 0.565], ["N", "6c", 0, 0, 0.3293]], "relaxed_in": "r²SCAN", "starting_structure": "a guess, made by putting other elements into another crystal's structure, with its cell estimated from like compounds, by learned potentials and a fit to DFT's volumes"}, "ground_state": {"method": "r²SCAN", "program": "our DFT code", "energy_above_hull_meV_per_atom": 0, "magnetic_order": "none"}, "run_times": {"this_property": ["Our DFT code, r²SCAN single point with Bader charges (13 atoms, 196 k-points): 28 s on 4 vCPUs (Intel Xeon)."]}}